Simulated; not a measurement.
{"reaction": "SiH(N(CH3)2)3 + Zn(C2H5)2 → Si(CH2CH3)(N(CH3)2)3 + ZnH(C2H5)", "what": "Exchange of ligands in the gas: H on Si changes places with C2H5 on the Zn of Zn(C2H5)2.", "about": "One reaction of two uncharged molecules in the gas. The first is a precursor for atomic layer or chemical vapour deposition, a fragment of one or the product of its earlier exchanges, and the other a co-reactant, etchant, by-product or radical that it may meet. Such reactions run where doses overlap, and are only analogues of those on a surface. The reaction was listed by rule, so the same pair may react faster in another way, and its molecules may never have been made. Each is taken as a monomer, though some, such as BH3 and many of Al's, dimerise. Formulas show which atoms are joined, and no multiple bonds.", "method": {"program": "PySCF 2.15.1, in Gaussian basis sets with density fitting. Elements beyond Kr have scalar-relativistic core potentials, and lighter ones no relativity.", "search": "The learned potential OrbMol-v2 searched each molecule's shapes, conformers and spins. It sought the path from random guesses with the bonds half made, and by drawing the free molecules together, and followed each saddle down on both sides. Isomers of one complex are taken to interconvert freely.", "structures": "The lowest few forms of each molecule and the lowest path's saddles were relaxed in ωB97X-D3(BJ), in def2-TZVP with def2-SVP on C and H. So were that path's intermediates, and the reactants' complex and the deepest one where the potential binds them by over 34 kJ/mol, in one whole spin. That functional also gave the harmonic vibrations (by finite differences), the dipoles, the Mayer bond orders and the Hirshfeld charges, whose free atoms are spherical, spin-restricted Hartree–Fock ones.", "energies": "Single points on those structures in def2-TZVPD, with no counterpoise correction. ωB97M-V is the main method, and each molecule has the spin that is lowest in it. Open shells are unrestricted, and so is a singlet saddle, pair's complex or molecule with a partly filled d shell, where ωB97X-D3(BJ) finds that lower. Those states were tested for stability only in that functional, from which the others start. The d⁰ molecules of Cr, Ru and Os were tested too, unless a doubt says otherwise, but are taken as open shells only where all four functionals prefer that by 8 kJ/mol or more, since exact exchange favours it. Other singlet molecules are restricted and untested. r²SCAN has no exact exchange, and usually puts barriers too low. Spin–orbit coupling is left out, but for the levels of free O, OH and halogen atoms, which are from separate first-order PBE0 runs in our DFT code.", "thermal_terms": "Ideal gases at 1 bar, of rigid rotors with unscaled harmonic vibrations, each in one conformer. The entropy of modes under about 100 cm⁻¹ is damped by Grimme's formula. All the methods share these terms.", "rates": "Transition-state theory from the free reactants over each saddle, with Eckart's tunnelling. That is in series with their meeting, as hard spheres 5 Å across, and with the products' parting, by detailed balance with such a meeting (or for a single product, with its falling apart at kT/h). They're forward rates, in the limit of high pressure, with any complex in a steady state. An error of 10 kJ/mol changes one eightfold at 300 °C. The shared entropies' error can be tenfold too, and isn't in the spread."}, "known_errors": ["Against measurements on small molecules, ωB97M-V missed three of our five marks. Its reaction enthalpies are off by 7 kJ/mol on average (8%) in 27 cases with no transition metal, which passed, and by 20 (24%) in 14 with one, which missed. Its 16 rates of abstraction are off threefold on average, which passed. Its 12 other rates are off twentyfold, and their changes between like cases by 106%, which missed. The worst are its only two of transition metals: Ti(NMe2)4 with NH3 is ten million times too slow, for no known reason, and Fe(CO)4 with H2, which changes spin, 20,000 times too fast. Its 20 activation energies are off by 7 kJ/mol (42%), which missed. In that order CCSD(T), which lacks that Ti case, is off by 6%, 16%, elevenfold, eightfold and 21%. Four more cases have no calculated rate. Nearly all the rates are of silanes and germanes, and none is of Mo, W, Ru, Rh or Ir, nor of an exchange between centres, a silylation, an addition to an oxo or a transfer of O.", "In 47 random cases with a rate, most of them small, a separate search from other random starts gave one over ten times higher in 1 (2%), by 300,000 times, and over ten times lower in 2.", "DFT refines only the potential's lowest saddle for a stage, unless that fails. "], "molecules": {"SiH(N(CH3)2)3": {"spin": "singlet", "reacting_bonds": ["Si–H 1.49 Å, order 0.97"], "charges_e": ["Si +0.41"], "dipole_D": 1.03, "symmetry_number": 3}, "Zn(C2H5)2": {"spin": "singlet", "reacting_bonds": ["Zn–C 1.96 Å, order 0.97"], "charges_e": ["Zn +0.48"], "dipole_D": 0.13, "symmetry_number": 2}, "Si(CH2CH3)(N(CH3)2)3": {"spin": "singlet", "reacting_bonds": ["Si–C 1.88 Å, order 1.09"], "charges_e": ["Si +0.44"], "dipole_D": 0.29, "symmetry_number": 1}, "ZnH(C2H5)": {"spin": "singlet", "reacting_bonds": ["Zn–H 1.54 Å, order 0.94"], "charges_e": ["Zn +0.41"], "dipole_D": 0.54, "symmetry_number": 1}}, "reaction_enthalpy_at_298_K_kJ_mol": {"ωB97M-V": -32.1, "PW6B95-D3(BJ)": -28.6, "PBE0-D3(BJ)": -26.7, "r²SCAN-D4": -26.3, "range": "5.8 kJ/mol, 20% of their mean size", "signs": "agree"}, "of_which_zero_point_kJ_mol": -0.3, "reaction_entropy_at_298_K_J_mol_K": -18.6, "ωB97M-V_reaction_free_energy_at_1_bar_kJ_mol": {"100 °C": -25.9, "200 °C": -25.1, "300 °C": -24.5, "400 °C": -24.1}, "paths": [{"whole_spin": "singlet", "tries": 224, "path": "The lowest found. A lower one may exist.", "stages": [{"saddle_between": "the reactants' complex and the products' complex, by descents on the potential, whose saddle is like this one", "imaginary_mode_cm-1": "188i", "enthalpy_over_the_free_reactants_at_298_K_kJ_mol": {"ωB97M-V": 94.6, "PW6B95-D3(BJ)": 85.5, "PBE0-D3(BJ)": 89.0, "r²SCAN-D4": 87.0, "range": "9.1 kJ/mol, 10% of their mean size", "signs": "agree"}, "of_which_zero_point_kJ_mol": 9.2, "entropy_at_298_K_J_mol_K": -226.4, "parting": ["Si–H 1.56 Å, order 0.68", "Zn–C 2.23 Å, order 0.36"], "forming": ["Si–C 2.27 Å, order 0.67", "Zn–H 1.95 Å, order 0.26"], "other_bonds_between_the_two": ["N–Zn 2.10 Å, order 0.39", "Si–Zn 2.45 Å, order 0.21"], "charge_on_the_first_reactants_atoms_e": -0.03, "structure_Å": "C 0.00 0.00 0.00; H -0.77 -0.79 0.02; H -0.06 0.51 -0.98; H -0.23 0.72 0.79; N 1.35 -0.55 0.19; C 1.68 -1.45 -0.93; H 1.00 -2.32 -0.95; H 2.71 -1.80 -0.84; H 1.58 -0.91 -1.89; Si 1.89 -0.92 1.90; H 2.38 0.49 2.36; N 0.42 -0.59 2.82; C 0.11 0.65 3.49; H -0.18 0.48 4.55; H 0.98 1.33 3.48; H -0.74 1.19 3.01; C -0.70 -1.51 2.85; H -1.60 -1.05 2.40; H -0.96 -1.81 3.88; H -0.46 -2.42 2.29; N 2.08 -2.56 2.42; C 2.66 -3.66 1.67; H 2.65 -3.47 0.59; H 2.07 -4.58 1.84; H 3.70 -3.88 1.98; C 1.89 -2.93 3.81; H 1.16 -3.76 3.91; H 1.51 -2.08 4.39; H 2.84 -3.27 4.27; Zn 2.90 0.82 0.50; C 3.59 2.55 -0.13; H 3.22 3.35 0.54; H 3.17 2.77 -1.12; C 5.13 2.58 -0.19; H 5.58 2.39 0.80; H 5.53 1.81 -0.87; H 5.52 3.56 -0.53; C 4.03 -0.98 1.16; H 4.12 -2.00 0.77; H 4.62 -0.41 0.39; C 4.81 -0.83 2.47; H 5.86 -1.17 2.40; H 4.82 0.21 2.82; H 4.33 -1.42 3.28"}], "lowest_complexes_found": [{"what": "the products' complex", "enthalpy_over_the_free_reactants_at_298_K_kJ_mol": {"ωB97M-V": -83.4, "PW6B95-D3(BJ)": -76.7, "PBE0-D3(BJ)": -73.1, "r²SCAN-D4": -77.6, "range": "10.3 kJ/mol, 13% of their mean size", "signs": "agree"}, "entropy_at_298_K_J_mol_K": -213.1, "parting": ["Si–H 3.28 Å, order 0.02", "Zn–C 3.81 Å, order 0.00"], "forming": ["Si–C 1.87 Å, order 1.18", "Zn–H 1.59 Å, order 0.99"], "other_bonds_between_the_two": ["N–Zn 2.36 Å, order 0.15"], "charge_on_the_first_reactants_atoms_e": 0.06}, {"what": "the reactants' complex", "enthalpy_over_the_free_reactants_at_298_K_kJ_mol": {"ωB97M-V": -36.0, "PW6B95-D3(BJ)": -37.1, "PBE0-D3(BJ)": -30.6, "r²SCAN-D4": -33.5, "range": "6.5 kJ/mol, 19% of their mean size", "signs": "agree"}, "entropy_at_298_K_J_mol_K": -197.7, "parting": ["Si–H 1.49 Å, order 0.99", "Zn–C 1.99 Å, order 0.99"], "forming": ["Si–C 3.96 Å, order 0.00", "Zn–H 3.30 Å, order 0.00"], "other_bonds_between_the_two": ["N–Zn 2.40 Å, order 0.14"], "charge_on_the_first_reactants_atoms_e": 0.15}]}], "rates": {"°C": [100, 200, 300, 400], "log10_rate_constant_cm3_per_molecule_and_s": {"ωB97M-V": [-31.4, -28.4, -26.4, -25.0], "PW6B95-D3(BJ)": [-30.2, -27.4, -25.6, -24.3], "PBE0-D3(BJ)": [-30.7, -27.8, -25.9, -24.6], "r²SCAN-D4": [-30.4, -27.6, -25.7, -24.4], "range": [1.2, 1.0, 0.8, 0.7]}, "ωB97M-V_log10_chance_per_collision": [-21.9, -18.9, -16.9, -15.5], "ωB97M-V_limited_at_300_°C_by": "a saddle", "ωB97M-V_tunnelling_factor_at_the_highest_saddle": [1.0, 1.0, 1.0, 1.0]}, "run_times": ["search over shapes, conformers and spins, with the learned potential OrbMol-v2, 2 runs (29 to 35 atoms): 83 to 158 s each on 16 vCPUs (AMD EPYC).", "ωB97X-D3(BJ) relaxations and vibrations, and single points in four functionals, in PySCF, 2 runs (29 to 35 atoms): 1,733 to 4,155 s each on 16 vCPUs (AMD EPYC).", "search over shapes, conformers and spins, with the learned potential OrbMol-v2, 2 runs (9 to 15 atoms): 17 to 30 s each on 4 vCPUs (AMD EPYC).", "ωB97X-D3(BJ) relaxations and vibrations, and single points in four functionals, in PySCF (15 atoms): 303 s on 8 vCPUs (AMD EPYC).", "ωB97X-D3(BJ) relaxations and vibrations, and single points in four functionals, in PySCF (9 atoms): 127 s on 4 vCPUs (AMD EPYC).", "search for a reaction's path, with the learned potential OrbMol-v2 (44 atoms): 3,133 s on 16 vCPUs (AMD EPYC).", "ωB97X-D3(BJ) saddle search and vibrations, and single points in four functionals, in PySCF (44 atoms): 11,727 s on 32 vCPUs (AMD EPYC).", "ωB97X-D3(BJ) relaxation of a complex, its vibrations, and single points in four functionals, in PySCF, 2 runs (44 atoms): 7,615 to 10,494 s each on 32 vCPUs (AMD EPYC, Intel Xeon).", "search for a reaction's path, with the learned potential OrbMol-v2 (44 atoms): 1,608 s on 32 vCPUs (Intel Xeon)."]}